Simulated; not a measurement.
{"material": "R-3m SrCN₂(01-12) on R-3m CuAlO₂(01-12)", "family": "junctions of semiconductors and insulators", "design": {"substrate": "CuAlO2", "film": "SrCN2", "fit": 1}, "method": "One abrupt interface between two stoichiometric slabs in vacuum, at 0 K, with the film strained to the substrate. Indices are on the axes of each space group's standard setting. Each crystal was relaxed beforehand in r²SCAN+rVV10 in VASP. The learned potential PET-MAD ranked its faces and endings, and with D3 chose the arrangement, and but for magnetic metals and some other magnets set the film's thinning and inner displacements and each slab's far face, which DFT holds as they are. r²SCAN+rVV10 in our DFT code (PAW, 480 eV, dipole correction) relaxed up to 6 Å on each side of the interface, and the same atoms of each slab alone, for up to three pairs of endings. The values are those of the pair with the highest work of separation less the cost of its two cuts, which is the potential's less what the bare slabs gain in DFT. Band edges are those of the unstrained bulk crystals in HSE06, plus any spin–orbit shift from r²SCAN in VASP, lined up by the atoms' potentials in each slab's middle, and followed to the interface along any field there.", "check_against_measurements": {"summary": "The valence offsets were compared with published measurements on 103 pairs, whatever face was measured, and the conduction offsets on 40, many of them derived from measured gaps. They were 0.91 and 0.93 eV off (root mean square). Half of the valence offsets were within 0.38 eV, but 19 missed by over 1 eV, and the worst by 3.9 eV. Sorted afterwards, those with a face that is said to be made neutral by a partly filled plane, or with a warning of a field, did no better than predicting no change, and those with a gap of over 6 eV were about 1.2 eV off. The work and the dipole are unchecked. About a fifth of the library was added after this comparison: most of its magnets, ordered alloys and semimetals, every crystal of over 24 atoms, and those with Pr, Nd or a noble gas.", "properties": {"valence offset": {"bar": "missed, with a mean error in a change of 0.92 eV, against a bar of 0.35 and 1.76 for predicting no change", "least_change_taken_as_resolved": "0.95 eV"}, "conduction offset": {"bar": "missed, with a mean error in a change of 0.70 eV, against a bar of 0.35 and 1.42 for predicting no change", "least_change_taken_as_resolved": "0.95 eV"}}}, "known_limit": "Our DFT code often warns that a k-mesh, which is shifted off Γ, lacks the crystal's symmetry. For 107 bulk crystals with that warning, the HSE06 gaps were within 0.1 eV of VASP's. Its effect on the slabs is untested.", "warnings": ["Nothing tests how far the two crystals would react in time, or whether this interface could be grown. Other faces, endings or oxygen contents can give very different values."], "substrate": {"formula": "CuAlO2", "space_group": "R-3m", "lattice_lengths_A": [2.834, 2.834, 16.945], "face": "(01-12)", "cells_in_the_ending": 1, "outer_planes_before_relaxing": "O, CuAl at 0.5 Å, O at 1.0 Å, O at 2.4 Å", "on_the_relaxed_bare_face": "each element's outermost atom lies at a depth of 0.0 Å for O, 0.5 Å for Cu and 0.6 Å for Al", "hse06_gap_eV": 3.5, "r2scan_rvv10_gap_without_spin_orbit_coupling_eV": 2.24, "spin_orbit_coupling_included": true, "bare_ionisation_energy_eV": 5.93, "bare_electron_affinity_eV": 2.43}, "film": {"formula": "SrCN2", "space_group": "R-3m", "lattice_lengths_A": [3.952, 3.952, 15.122], "face": "(01-12)", "cells_in_the_ending": 1, "outer_planes_before_relaxing": "N, SrC at 0.5 Å, N at 1.0 Å", "on_the_relaxed_bare_face": "each element's outermost atom lies at a depth of 0.0 Å for N, 0.3 Å for C and 0.3 Å for Sr", "note": "The lattice lengths are the unstrained crystal's, and the bare levels the strained film's.", "hse06_gap_eV": 4.41, "r2scan_rvv10_gap_without_spin_orbit_coupling_eV": 3.46, "spin_orbit_coupling_included": true, "bare_ionisation_energy_eV": 5.07, "bare_electron_affinity_eV": 0.66}, "fit": "3 cells of SrCN₂(01-12) on 4 of CuAlO₂(01-12), with [01-1-1] along [2-1-10], in 66.7 Å² and 200 atoms; the film is strained by +2.5% and −0.8% in the plane and +0.0% along its normal", "values": {"valence_offset_eV": -0.73, "conduction_offset_eV": 0.18, "work_of_separation_J_per_m2": 0.74, "shortest_distance_across_A": 1.99, "interface_dipole_eV": -1.59, "alignment": "straddling (type I), with the lower conduction edge in CuAlO₂ and the higher valence edge in CuAlO₂"}, "standard_errors": {}, "definitions": {"valence_offset_eV": "The film's valence edge less the substrate's.", "conduction_offset_eV": "The film's conduction edge less the substrate's.", "work_of_separation_J_per_m2": "The energy to part the interface into two relaxed slabs, with the film still strained.", "shortest_distance_across_A": "The shortest distance between an atom of the substrate and one of the film.", "interface_dipole_eV": "How far joining raises the film's levels against the substrate's, from where a common vacuum level puts them."}, "search": ["the learned potential PET-MAD, with D3's dispersion, relaxed 32 placings, and has a work of separation of 0.79 J/m² for this one", "CuAlO₂ ends, before relaxing and in one cell of its face, in O, CuAl at 0.5 Å, O at 1.0 Å, O at 2.4 Å", "SrCN₂ ends, before relaxing and in one cell of its face, in N, SrC at 0.5 Å, N at 1.0 Å"], "other_endings": [], "bonding": "shortest distance across 1.99 Å (N–Al, the film's atom first); contacts within 1.17 times their covalent radii and 0.7 Å of both atoms' shortest: N–Al 3.0 per nm² at 1.99–2.04 Å, Sr–O 3.0 per nm² at 2.50–2.59 Å, Sr–Cu 3.0 per nm² at 3.06–3.34 Å", "structure": {"cell_A": [[5.669, 0.0, 0.0], [0.0, 11.761, 0.0], [0.0, 0.0, 50.4]], "symbols": "O Cu Al O O Cu Al O O Cu Al O O Cu Al O O Cu Al O O Cu Al O O Cu Al O O Cu Al O O Cu Al O O Cu Al O O Cu Al O O Cu Al O O Cu Al O O Cu Al O O Cu Al O O Cu Al O O Cu Al O O Cu Al O O Cu Al O O Cu Al O O Cu Al O O Cu Al O O Cu Al O O Cu Al O O Cu Al O O Cu Al O O Cu Al O O Cu Al O O Cu Al O O Cu Al O O Cu Al O O Cu Al O N Sr C N N Sr C N N Sr C N N Sr C N N Sr C N N Sr C N N Sr C N N Sr C N N Sr C N N Sr C N N Sr C N N Sr C N N Sr C N N Sr C N N Sr C N N Sr C N N Sr C N N Sr C N", "substrate_atoms": 128, "positions_from_the_learned_potential_A": [[1.42, 2.82, 7.41], [1.42, 1.03, 7.9], [5.67, 3.79, 7.98], [1.42, 5.09, 8.32], [5.67, 3.54, 9.81], [0.0, 1.75, 10.28], [1.42, 4.71, 10.25], [5.67, 5.85, 10.76], [1.42, 4.25, 12.11], [1.42, 2.47, 12.62], [0.0, 5.41, 12.62], [1.42, 0.68, 13.13], [0.0, 4.94, 14.45], [0.0, 3.15, 14.97], [1.42, 0.21, 14.97], [0.0, 1.36, 15.49], [1.42, 5.62, 16.81], [1.42, 3.83, 17.33], [0.0, 0.89, 17.33], [1.42, 2.04, 17.85], [0.0, 0.42, 19.17], [0.0, 4.51, 19.69], [1.42, 1.57, 19.69], [5.66, 2.73, 20.21], [1.42, 1.14, 21.55], [1.42, 5.23, 21.98], [5.65, 2.27, 22.08], [1.43, 3.44, 22.47], [0.04, 1.87, 24.0], [0.03, 0.03, 24.45], [1.42, 3.17, 24.26], [0.08, 4.22, 24.85], [1.42, 8.7, 7.41], [1.42, 6.91, 7.9], [5.67, 9.67, 7.98], [1.42, 10.97, 8.32], [5.67, 9.42, 9.81], [0.0, 7.63, 10.28], [1.42, 10.59, 10.25], [5.67, 11.73, 10.76], [1.42, 10.14, 12.11], [1.42, 8.35, 12.62], [0.0, 11.29, 12.62], [1.42, 6.56, 13.13], [0.0, 10.82, 14.45], [0.0, 9.03, 14.97], [1.42, 6.09, 14.97], [0.0, 7.24, 15.49], [1.42, 11.5, 16.81], [1.42, 9.71, 17.33], [0.0, 6.77, 17.33], [1.42, 7.92, 17.85], [0.0, 6.3, 19.17], [0.0, 10.4, 19.69], [1.42, 7.45, 19.69], [5.66, 8.61, 20.19], [1.42, 7.02, 21.52], [1.42, 11.13, 22.0], [5.64, 8.17, 22.03], [1.41, 9.35, 22.43], [0.04, 7.75, 23.88], [0.06, 5.95, 24.28], [1.39, 9.06, 24.22], [0.01, 9.99, 24.9], [4.25, 2.82, 7.41], [4.25, 1.03, 7.9], [2.83, 3.79, 7.98], [4.25, 5.09, 8.32], [2.83, 3.54, 9.81], [2.84, 1.75, 10.28], [4.25, 4.71, 10.25], [2.83, 5.85, 10.76], [4.25, 4.25, 12.11], [4.25, 2.47, 12.62], [2.83, 5.41, 12.62], [4.25, 0.68, 13.13], [2.83, 4.94, 14.45], [2.83, 3.15, 14.97], [4.25, 0.21, 14.97], [2.83, 1.36, 15.49], [4.25, 5.62, 16.81], [4.25, 3.83, 17.33], [2.83, 0.89, 17.33], [4.25, 2.04, 17.85], [2.83, 0.42, 19.17], [2.83, 4.51, 19.69], [4.25, 1.57, 19.69], [2.84, 2.73, 20.21], [4.25, 1.11, 21.56], [4.26, 5.2, 22.06], [2.86, 2.28, 22.07], [4.25, 3.42, 22.6], [2.81, 1.86, 24.04], [2.81, 0.01, 24.4], [4.27, 3.1, 24.58], [2.79, 4.22, 24.85], [4.25, 8.7, 7.41], [4.25, 6.91, 7.9], [2.83, 9.67, 7.98], [4.25, 10.97, 8.32], [2.83, 9.42, 9.81], [2.84, 7.63, 10.28], [4.25, 10.59, 10.25], [2.83, 11.73, 10.76], [4.25, 10.14, 12.11], [4.25, 8.35, 12.62], [2.83, 11.29, 12.62], [4.25, 6.56, 13.13], [2.83, 10.82, 14.45], [2.83, 9.03, 14.97], [4.25, 6.09, 14.97], [2.83, 7.24, 15.49], [4.25, 11.5, 16.81], [4.25, 9.71, 17.33], [2.83, 6.77, 17.33], [4.25, 7.92, 17.85], [2.83, 6.3, 19.17], [2.83, 10.4, 19.69], [4.25, 7.45, 19.69], [2.84, 8.61, 20.18], [4.25, 6.99, 21.53], [4.25, 11.09, 22.08], [2.85, 8.18, 22.03], [4.24, 9.31, 22.55], [2.78, 7.76, 23.88], [2.81, 5.95, 24.19], [4.25, 8.85, 24.56], [2.79, 9.97, 24.95], [4.22, 9.05, 42.99], [0.14, 11.01, 42.68], [3.03, 1.21, 42.73], [1.83, 1.2, 42.43], [0.16, 11.0, 40.11], [1.86, 1.2, 39.75], [4.68, 11.0, 39.68], [3.53, 11.01, 39.25], [1.67, 9.0, 37.13], [3.38, 11.05, 36.61], [0.55, 1.24, 36.61], [5.1, 1.35, 36.09], [3.11, 10.96, 34.01], [4.83, 1.25, 33.49], [2.0, 11.05, 33.49], [0.88, 11.15, 32.97], [4.69, 9.11, 30.85], [0.71, 11.1, 30.43], [3.57, 1.34, 30.47], [2.41, 1.37, 30.07], [0.79, 11.17, 27.83], [2.44, 1.2, 27.52], [5.24, 11.13, 27.73], [4.03, 11.1, 27.71], [4.22, 5.13, 42.99], [0.14, 7.09, 42.68], [3.03, 9.05, 42.73], [1.83, 9.05, 42.43], [0.16, 7.08, 40.11], [1.86, 9.04, 39.75], [4.68, 7.08, 39.68], [3.53, 7.09, 39.25], [1.67, 5.08, 37.13], [3.38, 7.13, 36.61], [0.55, 9.09, 36.61], [5.1, 9.19, 36.09], [3.11, 7.04, 34.01], [4.83, 9.09, 33.49], [2.0, 7.13, 33.49], [0.88, 7.23, 32.97], [4.63, 5.21, 30.78], [0.68, 7.17, 30.32], [3.54, 9.09, 30.43], [2.38, 9.06, 30.02], [0.59, 7.23, 27.52], [2.38, 9.29, 27.42], [5.23, 7.52, 26.91], [4.21, 7.81, 26.29], [4.22, 1.21, 42.99], [0.14, 3.17, 42.68], [3.03, 5.13, 42.73], [1.83, 5.13, 42.43], [0.16, 3.16, 40.11], [1.86, 5.12, 39.75], [4.68, 3.16, 39.68], [3.53, 3.16, 39.25], [1.67, 1.16, 37.13], [3.38, 3.21, 36.61], [0.55, 5.17, 36.61], [5.1, 5.27, 36.09], [3.11, 3.12, 34.01], [4.83, 5.17, 33.49], [2.0, 3.2, 33.49], [0.88, 3.31, 32.97], [4.73, 1.33, 30.87], [0.72, 3.28, 30.39], [3.53, 5.23, 30.23], [2.43, 5.24, 29.67], [0.67, 3.15, 27.73], [2.1, 5.17, 27.09], [5.3, 2.91, 27.13], [4.26, 2.68, 26.52]], "relaxed_positions_A": [[1.42, 2.82, 7.41], [1.42, 1.03, 7.9], [5.67, 3.79, 7.98], [1.42, 5.09, 8.32], [5.67, 3.54, 9.81], [0.0, 1.75, 10.28], [1.42, 4.71, 10.25], [5.67, 5.85, 10.76], [1.42, 4.25, 12.11], [1.42, 2.47, 12.62], [0.0, 5.41, 12.62], [1.42, 0.68, 13.13], [0.0, 4.94, 14.45], [0.0, 3.15, 14.97], [1.42, 0.21, 14.97], [0.0, 1.36, 15.49], [1.42, 5.62, 16.81], [1.42, 3.83, 17.33], [0.0, 0.89, 17.33], [1.42, 2.04, 17.85], [0.0, 0.42, 19.17], [0.0, 4.51, 19.69], [1.42, 1.57, 19.69], [5.66, 2.73, 20.21], [1.42, 1.13, 21.55], [1.42, 5.22, 21.97], [5.66, 2.26, 22.08], [1.43, 3.43, 22.48], [0.04, 1.85, 24.0], [0.02, 0.01, 24.42], [1.43, 3.16, 24.26], [0.08, 4.2, 24.86], [1.42, 8.7, 7.41], [1.42, 6.91, 7.9], [5.67, 9.67, 7.98], [1.42, 10.97, 8.32], [5.67, 9.42, 9.81], [0.0, 7.63, 10.28], [1.42, 10.59, 10.25], [5.67, 11.73, 10.76], [1.42, 10.14, 12.11], [1.42, 8.35, 12.62], [0.0, 11.29, 12.62], [1.42, 6.56, 13.13], [0.0, 10.82, 14.45], [0.0, 9.03, 14.97], [1.42, 6.09, 14.97], [0.0, 7.24, 15.49], [1.42, 11.5, 16.81], [1.42, 9.71, 17.33], [0.0, 6.77, 17.33], [1.42, 7.92, 17.85], [0.0, 6.3, 19.17], [0.0, 10.4, 19.69], [1.42, 7.45, 19.69], [5.66, 8.61, 20.19], [1.41, 7.01, 21.52], [1.41, 11.12, 21.99], [5.64, 8.15, 22.03], [1.41, 9.34, 22.43], [0.04, 7.72, 23.88], [0.06, 5.92, 24.27], [1.39, 9.04, 24.21], [0.01, 9.97, 24.89], [4.25, 2.82, 7.41], [4.25, 1.03, 7.9], [2.83, 3.79, 7.98], [4.25, 5.09, 8.32], [2.83, 3.54, 9.81], [2.84, 1.75, 10.28], [4.25, 4.71, 10.25], [2.83, 5.85, 10.76], [4.25, 4.25, 12.11], [4.25, 2.47, 12.62], [2.83, 5.41, 12.62], [4.25, 0.68, 13.13], [2.83, 4.94, 14.45], [2.83, 3.15, 14.97], [4.25, 0.21, 14.97], [2.83, 1.36, 15.49], [4.25, 5.62, 16.81], [4.25, 3.83, 17.33], [2.83, 0.89, 17.33], [4.25, 2.04, 17.85], [2.83, 0.42, 19.17], [2.83, 4.51, 19.69], [4.25, 1.57, 19.69], [2.85, 2.73, 20.21], [4.25, 1.1, 21.56], [4.26, 5.19, 22.04], [2.86, 2.26, 22.08], [4.26, 3.41, 22.61], [2.81, 1.85, 24.03], [2.81, -0.02, 24.38], [4.28, 3.07, 24.57], [2.81, 4.19, 24.88], [4.25, 8.7, 7.41], [4.25, 6.91, 7.9], [2.83, 9.67, 7.98], [4.25, 10.97, 8.32], [2.83, 9.42, 9.81], [2.84, 7.63, 10.28], [4.25, 10.59, 10.25], [2.83, 11.73, 10.76], [4.25, 10.14, 12.11], [4.25, 8.35, 12.62], [2.83, 11.29, 12.62], [4.25, 6.56, 13.13], [2.83, 10.82, 14.45], [2.83, 9.03, 14.97], [4.25, 6.09, 14.97], [2.83, 7.24, 15.49], [4.25, 11.5, 16.81], [4.25, 9.71, 17.33], [2.83, 6.77, 17.33], [4.25, 7.92, 17.85], [2.83, 6.3, 19.17], [2.83, 10.4, 19.69], [4.25, 7.45, 19.69], [2.84, 8.61, 20.19], [4.25, 6.98, 21.53], [4.25, 11.08, 22.07], [2.85, 8.16, 22.03], [4.24, 9.3, 22.56], [2.78, 7.74, 23.88], [2.82, 5.91, 24.18], [4.25, 8.84, 24.53], [2.79, 9.95, 24.95], [4.22, 9.05, 42.95], [0.14, 11.01, 42.64], [3.03, 1.21, 42.69], [1.83, 1.21, 42.38], [0.16, 11.01, 40.06], [1.85, 1.21, 39.71], [4.68, 11.0, 39.64], [3.53, 11.01, 39.21], [1.67, 9.0, 37.09], [3.38, 11.05, 36.57], [0.55, 1.25, 36.57], [5.1, 1.35, 36.04], [3.11, 10.96, 33.97], [4.83, 1.25, 33.45], [1.99, 11.05, 33.45], [0.88, 11.15, 32.93], [4.67, 9.1, 30.83], [0.69, 11.1, 30.39], [3.55, 1.35, 30.45], [2.39, 1.36, 30.06], [0.78, 11.17, 27.8], [2.45, 1.19, 27.48], [5.22, 11.12, 27.76], [4.0, 11.07, 27.82], [4.22, 5.13, 42.95], [0.14, 7.09, 42.64], [3.03, 9.05, 42.69], [1.83, 9.05, 42.38], [0.16, 7.09, 40.06], [1.85, 9.05, 39.71], [4.68, 7.08, 39.64], [3.53, 7.09, 39.21], [1.67, 5.08, 37.09], [3.38, 7.13, 36.57], [0.55, 9.09, 36.57], [5.1, 9.19, 36.04], [3.11, 7.04, 33.97], [4.83, 9.09, 33.45], [1.99, 7.13, 33.45], [0.88, 7.23, 32.93], [4.61, 5.21, 30.77], [0.66, 7.17, 30.3], [3.51, 9.08, 30.42], [2.35, 9.06, 30.02], [0.57, 7.23, 27.56], [2.36, 9.27, 27.41], [5.22, 7.53, 26.93], [4.2, 7.82, 26.3], [4.22, 1.21, 42.95], [0.14, 3.17, 42.64], [3.03, 5.13, 42.69], [1.83, 5.13, 42.38], [0.16, 3.16, 40.06], [1.85, 5.13, 39.71], [4.68, 3.16, 39.64], [3.53, 3.17, 39.21], [1.67, 1.16, 37.09], [3.38, 3.21, 36.57], [0.55, 5.17, 36.57], [5.1, 5.27, 36.04], [3.11, 3.12, 33.97], [4.83, 5.17, 33.45], [1.99, 3.21, 33.45], [0.88, 3.31, 32.93], [4.71, 1.33, 30.85], [0.71, 3.27, 30.35], [3.52, 5.23, 30.21], [2.42, 5.24, 29.64], [0.68, 3.12, 27.74], [2.04, 5.17, 27.05], [5.32, 2.86, 27.13], [4.29, 2.61, 26.51]], "largest_force_eV_per_A": 0.059}, "run_times": ["structure search with the learned potential PET-MAD and D3 (200 atoms): 566 s on 16 vCPUs (AMD EPYC).", "r²SCAN+rVV10 potentials and edges of a bulk crystal in our DFT code, 2 runs (4 atoms): 5 to 8 s each on 16 vCPUs (AMD EPYC).", "HSE06 band edges of a bulk crystal in our DFT code, 2 runs (4 atoms): 6 s each on 16 vCPUs (AMD EPYC).", "r²SCAN+rVV10 relaxation of a slab in our DFT code, 3 runs (72 to 200 atoms): 125 to 1,605 s each on 16 vCPUs (Intel Xeon).", "r²SCAN+rVV10 single point of a slab in our DFT code, 3 runs (72 to 200 atoms): 35 to 335 s each on 16 vCPUs (Intel Xeon)."]}